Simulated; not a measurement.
{"title": "Ordered monolayers of R–COOH (R = phenyl) on bare α-Al₂O₃(1-102)", "method": "Plane-wave PAW DFT in VASP 6.6.1, at 0 K with no vibrations. rev-vdW-DF2 relaxed the structures, and r²SCAN+rVV10, optB88-vdW and BEEF-vdW are single points on those. The three vdW-DFs use VASP's recommended PAW datasets at 500 eV, and r²SCAN+rVV10 harder ones at 600 eV. The single points have real-space projectors, a dipole correction and on a metal a finer mesh of k-points than the relaxations. Smearing is Gaussian, of 0.15 eV on a metal and otherwise 0.03, and energies are extrapolated to none. At each density, rigid molecules with extended chains were packed from random starts, the learned potential PET-MAD-S with D3 relaxed and varied the best of those, and DFT relaxed the lowest few. The free molecule is the lowest of up to four conformers, with its chain extended. A second search on the potential began from the lowest arrangements of the heads and their protons that it had found with ethyl tails.", "known_errors": "This kind of calculation missed our marks against measured monolayers, each of which was compared at its measured density, or else at the one with the lowest energy per molecule. For 33 layers the change of work function was off by 0.5 to 0.6 eV (69 to 87%, by the functional), mostly too negative, which is about as poor as guessing one value. Only 8 of those were measured from a clean face, and there rev-vdW-DF2 was off by 0.4 eV (56%). The tilts of 22 were off by 23° (109%), mostly too large. The thicknesses of 13 were off by 18%, and the densities of 18 by 19%, both mostly too small. The energies are unchecked. A second, harder search of 55 random layers found a packing over 0.1 eV lower for 3 of them, by up to 0.3 eV (16%). It moved their changes of work function, which depend strongly on the packing, by about 0.14 eV (12%) on average, and by up to 1.6 eV. Finer k-points moved 16 layers' energies by at most 0.02 eV (0.3% on average). The layer is a perfect crystal with at most three molecules in its cell, on a flat face. So small a cell can space the heads unevenly, which overstates a layer's crowding. A real layer has disordered chains, domains and pinholes, and may rebuild the face, as thiolates do on Cu, Ag and Au by binding adatoms. The search started from the stated form of the head, with acidic protons free to move, so another form may be lower. No barrier to forming the layer, or to its falling apart, was calculated. The energies leave out the entropy that a gas loses on binding, and any solvent, so they don't by themselves say which density forms. ", "face": {"name": "bare α-Al₂O₃(1-102)", "made": "The slab was cut from the bulk crystal, with 3 layers of five planes, of which the lowest is held. Its back is bare and relaxed. It keeps the lattice constants of r²SCAN+rVV10, and was relaxed again in each layer's own cell."}, "molecule": {"formula": "C₇H₆O₂", "smiles": "OC(=O)c1ccccc1", "R": "phenyl"}, "equation": "R–COOH → RCOO* + H*", "notation": "* marks what is on the face, and a negative energy is downhill from the clean face and the gas. The H* is on one of the face's anions. A tilt is from the face's normal, and the thickness runs from the clean face's highest atom to each molecule's highest, both other than H, and is averaged over the cell's molecules. The change of work function is that of the vacuum level over the face, against that under the slab. It leaves out band bending.", "layers": [{"molecules_per_nm²": 4.11, "area_per_molecule_Å²": 24.3, "molecules_in_the_cell": 2, "k_points": "2×3", "energy_of_the_equation_per_molecule_eV": {"rev-vdW-DF2": -3.28, "r²SCAN+rVV10": -3.57, "optB88-vdW": -3.55, "BEEF-vdW": -2.89}, "energy_per_area_in_rev-vdW-DF2_eV_per_nm²": -13.5, "change_of_work_function_eV": {"rev-vdW-DF2": -2.0, "r²SCAN+rVV10": -2.0, "optB88-vdW": -2.01, "BEEF-vdW": -1.92}, "tilt_of_each_tail_degrees": [28, 28], "thickness_Å": 5.8, "each_molecule's_bonds_to_the_face_Å": ["O–Al 1.90, O–Al 1.92", "O–Al 1.90, O–Al 1.92"], "packings_relaxed_with_the_potential": 465, "DFT's_other_packings_above_it_eV_per_molecule": [0.0, 0.0]}, {"molecules_per_nm²": 2.74, "area_per_molecule_Å²": 36.5, "molecules_in_the_cell": 2, "k_points": "2×3", "energy_of_the_equation_per_molecule_eV": {"rev-vdW-DF2": -3.16, "r²SCAN+rVV10": -3.41, "optB88-vdW": -3.41, "BEEF-vdW": -2.78}, "energy_per_area_in_rev-vdW-DF2_eV_per_nm²": -8.7, "change_of_work_function_eV": {"rev-vdW-DF2": -1.1, "r²SCAN+rVV10": -1.09, "optB88-vdW": -1.11, "BEEF-vdW": -1.04}, "tilt_of_each_tail_degrees": [43, 59], "thickness_Å": 4.7, "each_molecule's_bonds_to_the_face_Å": ["O–Al 1.90, O–Al 1.92", "O–Al 1.89, O–Al 1.93"], "packings_relaxed_with_the_potential": 448, "DFT's_other_packings_above_it_eV_per_molecule": [0.02, 0.05]}], "between_the_densities": {"molecules_per_nm²_with_the_lowest_energy_per_molecule": {"rev-vdW-DF2": 4.11, "r²SCAN+rVV10": 4.11, "optB88-vdW": 4.11, "BEEF-vdW": 4.11}, "one_density_is_within_0.05_eV_of_the_lowest_in_every_method": true, "energy_of_each_added_molecule_eV": {"from 2.74 to 4.11 per nm²": {"rev-vdW-DF2": -3.5, "r²SCAN+rVV10": -3.9, "optB88-vdW": -3.8, "BEEF-vdW": -3.1}}, "note": "An added molecule's energy is a small difference between two layers, which magnifies their errors several times."}, "structure_of_one_layer": {"molecules_per_nm²": 4.11, "cell_Å": [[8.369, -4.509, 0.0], [2.429, 4.509, 0.0], [0.0, 0.0, 36.0]], "atoms_Å": ["O 1.94 0.21 1.00 held", "O 2.41 2.87 1.00 held", "Al 1.07 1.70 1.41 held", "Al 4.14 2.96 1.41 held", "O 4.37 1.15 1.92 held", "O 7.80 -3.60 1.92 held", "Al 2.88 0.31 2.69 held", "Al 10.35 -0.80 2.69 held", "O 1.77 1.75 3.13 held", "O 3.79 3.58 3.13 held", "O 5.49 1.72 4.43", "O 7.66 -2.36 4.42", "Al 4.41 3.18 4.82", "Al 1.10 2.05 4.82", "O 1.23 0.34 5.54", "O 2.91 2.35 5.55", "Al 2.17 4.01 6.26", "Al 3.03 0.65 6.26", "O 7.03 -3.54 6.60", "O 4.85 0.53 6.62", "O 2.34 0.88 7.98", "O 2.76 3.64 7.96", "Al 9.63 -2.15 8.37", "Al 6.33 -3.26 8.29", "O 4.67 1.81 9.04", "O 8.10 -2.97 9.16", "Al 3.18 1.01 9.82", "Al 2.24 4.27 9.81", "O 2.15 2.45 10.05", "O 5.85 -2.45 10.22", "O 6.13 -2.04 1.00 held", "O 6.60 0.61 1.00 held", "Al 5.25 -0.55 1.41 held", "Al 8.32 0.70 1.41 held", "O 8.56 -1.10 1.92 held", "O 3.61 -1.35 1.92 held", "Al 7.07 -1.94 2.69 held", "Al 6.16 1.46 2.69 held", "O 5.96 -0.50 3.13 held", "O 7.98 1.32 3.13 held", "O 9.67 -0.54 4.43", "O 3.48 -0.10 4.42", "Al 8.60 0.93 4.82", "Al 5.28 -0.20 4.82", "O 5.42 -1.91 5.54", "O 7.10 0.09 5.55", "Al 6.35 1.76 6.26", "Al 7.22 -1.61 6.26", "O 2.84 -1.28 6.60", "O 9.04 -1.72 6.62", "O 6.52 -1.38 7.98", "O 6.95 1.38 7.96", "Al 5.45 0.10 8.37", "Al 2.14 -1.01 8.29", "O 8.86 -0.44 9.04", "O 3.91 -0.72 9.16", "Al 7.36 -1.24 9.82", "Al 6.43 2.02 9.81", "O 6.33 0.19 10.05", "O 1.67 -0.20 10.22", "O 3.89 0.88 11.57", "C 4.96 1.36 12.08", "O 5.66 2.31 11.55", "C 5.41 0.83 13.39", "C 4.56 0.03 14.16", "C 4.98 -0.44 15.40", "C 6.27 -0.14 15.86", "C 7.13 0.63 15.08", "C 6.70 1.13 13.85", "H 3.56 -0.20 13.78", "H 4.31 -1.05 16.01", "H 6.61 -0.53 16.82", "H 8.15 0.84 15.43", "H 7.36 1.75 13.24", "O 9.84 0.06 11.54", "C 9.14 -0.90 12.08", "O 8.08 -1.38 11.57", "C 9.60 -1.42 13.39", "C 10.89 -1.13 13.85", "C 11.32 -1.63 15.07", "C 10.46 -2.40 15.86", "C 9.17 -2.69 15.40", "C 8.74 -2.22 14.17", "H 11.54 -0.50 13.23", "H 12.34 -1.42 15.42", "H 10.80 -2.79 16.82", "H 8.50 -3.30 16.01", "H 7.75 -2.45 13.78", "H 1.95 -0.88 10.87", "H 6.13 -3.13 10.87"]}, "run_times": ["rev-vdW-DF2 relaxation of a molecule in VASP, with the learned potential PET-MAD-S choosing the steps (15 atoms): 346 s on 32 vCPUs (AMD EPYC).", "single points of a molecule in VASP, in rev-vdW-DF2, optB88-vdW, BEEF-vdW (15 atoms): 244 s on 32 vCPUs (AMD EPYC).", "single points of a molecule in VASP, in r²SCAN+rVV10 (15 atoms): 182 s on 32 vCPUs (AMD EPYC).", "search over packings with the learned potential PET-MAD-S and D3, 12 runs (82 to 120 atoms): 537 to 1,385 s each on 32 vCPUs (AMD EPYC, Intel Xeon).", "rev-vdW-DF2 relaxation in VASP, with the learned potential PET-MAD-S choosing the steps, 13 runs (60 to 120 atoms): 182 to 663 s each on 32 vCPUs (AMD EPYC, Intel Xeon).", "single points in VASP, in rev-vdW-DF2, optB88-vdW, BEEF-vdW, 4 runs (60 to 120 atoms): 183 to 584 s each on 32 vCPUs (AMD EPYC).", "single points in VASP, in r²SCAN+rVV10, 4 runs (60 to 120 atoms): 384 to 1,243 s each on 32 vCPUs (AMD EPYC, Intel Xeon).", "single points in VASP, in rev-vdW-DF2, with spin, 2 runs (90 to 120 atoms): 447 to 816 s each on 32 vCPUs (AMD EPYC)."]}